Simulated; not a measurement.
{"property": "cleavage with guests", "host": "Al", "host_structure": "fcc", "plane": "(1 1 1)", "guest": "Te on Al sites", "coverage": "3.63 per nm², which is 1 in 4 of the plane's own cells", "series": ["The cleavage of fcc Al on (1 1 1), with guests on Al sites, 1 in 4 cells", "The cleavage of fcc Al on (1 1 1), with Te on Al sites"], "definition": "The guests lie in an ordered sheet at the cut. The work of separation is the energy to part the crystal at a cut, per unit area, and so is the sum of the two new faces' energies. The rigid one moves the two sides apart with no atom relaxed, and the traction is its slope with the opening. The relaxed work's change for each guest is the guest's energy on the new face less that in the crystal, which is the segregation energy in Rice and Wang's theory of embrittlement. A negative one weakens the crystal. The number of guests is fixed, as in a fast fracture, and every cell is neutral. The relaxed work takes them from their lowest form in the crystal to their lowest on a face, and the rigid one parts the crystal as it has relaxed around them. The rigid values are those of one cut. The cut one layer further along, or one that leaves the guests on the other half, can be weaker. Other defects of the same atoms in the crystal, such as an interstitial guest beside a vacancy, weren't searched, and may be lower. The z axis is the plane's normal, so a slab's upper face is (1 1 1).", "method": "r²SCAN in VASP 6.6.1 (a patched build), on 28 sites that are 16.1 Å thick, in a cell of 5.64 × 5.64 Å at 60°, with about 12.5 Å of vacuum once they're apart. The learned potential PET-MAD ranked the plane's cuts, of which r²SCAN's lowest was taken, and searched the clean faces for a reconstruction in this cell. It then relaxed the guest from the faces' outermost Al sites, and from each sort of Al site in the crystal, in 23 relaxations. r²SCAN relaxed the lowest forms, and every value and structure here is DFT's. In the crystal the plane's lattice and the cell's lean were held, and its height relaxed on the coarser mesh, so the traction at no opening isn't quite zero. The guest was given no moment of its own in its relaxations. Proposed forms in which a layer peels off, or a whole dense plane of a clean face slides onto other sites, were left out, since in a metastable crystal they begin another phase. The slab's middle, with 4 of its atoms, was held as in the crystal. The rest was relaxed on 48 k-points, and the energy is on 121 k-points, with Methfessel–Paxton smearing of 0.4 eV and, where its faces differ, a dipole correction. A relaxation had that only if the slab has a gap and its two vacuum levels differ by over 1 eV. The closed cell has the same points in the plane, and its cut was opened by lengthening its third vector, with fewer points along that as it opens, which can move the curve's tail by up to 3% of the work. All values are from plane waves to 600 eV and the PAW datasets Al and Te. Stresses were corrected for the basis's Pulay stress. The clean cells were run without spin. PBEsol, RPBE and r²SCAN+rVV10 repeated the key energies, and the traction at r²SCAN's peak, as single points on its structures, strained to their own lattices, but for r²SCAN+rVV10, which is on r²SCAN's. The other functionals had the starting moments of r²SCAN's magnetic states, and tried no others. Bader's charges are from critic2. Neighbours are listed out to 3.44 Å, or to 1.22 times the nearest one's distance if that is more, and gaps are those on the k-mesh. There is no spin–orbit coupling, zero-point motion or temperature.", "known_errors": "On the cases calculated so far, the main method missed its check against published measurements, most of them taken from abstracts or at second hand: against solutes' measured enthalpies of segregation to elements' surfaces, the sign was right in 63 of 69. The size was off by 85% (0.33 eV) at the median of 30, and typically 1.7 times the measured one, and the order was right in 87% of the pairs whose measurements differ by over 30%. In a few tests, a finer k-mesh, a thicker slab or single points in a second code, our DFT code, moved a guest's change in the relaxed work by about 0.01 eV, or under 1% of its cell's work. A harder search of 9 random cases moved none by over 0.01 eV. Those forms are included, but a face, or a guest on a site, may have a lower one too. The changes in the rigid work and the traction depend far more on the guest's form, and on how it lies to the cut: with N in AlN, two equally low forms give the first as 0.0 and −1.0 eV. ", "doubts": ["Some of these results are doubtful; see the notes after them."], "change_in_the_relaxed_work_eV_per_guest": {"r2SCAN": -2.62, "PBEsol": -1.9, "RPBE": -2.21, "r2SCAN+rVV10": -2.53}, "agreement_on_that_change": "The methods agree on the sign. They span 0.72 eV, or 31% of their mean size.", "change_in_the_relaxed_work_percent": {"r2SCAN": -80.5, "PBEsol": -55.6, "RPBE": -81.9, "r2SCAN+rVV10": -66.8}, "change_in_the_rigid_work_eV_per_guest": {"r2SCAN": -1.09, "PBEsol": -0.89, "RPBE": -0.94, "r2SCAN+rVV10": -1.05}, "change_in_the_peak_traction_percent": {"r2SCAN": -39.8, "PBEsol": -30.1, "RPBE": -35.6, "r2SCAN+rVV10": -37.8}, "agreement_on_the_traction's_change": "The methods agree on the sign. They span 9.7 percentage points, or 27% of their mean size.", "relaxed_work_of_separation_J_per_m2": {"with_guests": {"r2SCAN": 0.368, "PBEsol": 0.867, "RPBE": 0.275, "r2SCAN+rVV10": 0.731}, "clean": {"r2SCAN": 1.89, "PBEsol": 1.954, "RPBE": 1.514, "r2SCAN+rVV10": 2.2}}, "peak_traction_GPa": {"with_guests": {"r2SCAN": 8.2, "PBEsol": 8.49, "RPBE": 6.96, "r2SCAN+rVV10": 8.71}, "clean": {"r2SCAN": 13.6, "PBEsol": 12.1, "RPBE": 10.8, "r2SCAN+rVV10": 14.0}}, "cut": {"bonds_broken_in_the_cell": "12 Al–Al of 2.82 Å", "outermost_atoms": "4 Al on both faces", "gap_between_its_atomic_planes_ang": 2.3}, "perfect_crystal_r2SCAN": {"space_group": "Fm-3m (225)", "conventional_cell_to_which_the_indices_refer": {"a_ang": 3.988}, "atoms": [{"element": "Al", "neighbours_ang": "12 Al at 2.820", "bader_charge_e": 0.0}]}, "guest_in_the_crystal_r2SCAN": {"distance_from_the_cut's_middle_ang": 1.24, "neighbours_ang": "6 Al at 2.820, 6 Al at 2.977", "bader_charge_e": -1.74, "expansion_along_the_normal_on_the_coarser_mesh_ang": 0.23, "starts_on_the_coarser_mesh": [{"start": "one of the search's", "ended": "as the one given"}], "structure": {"cell_ang": [[5.64, 0.0, 0.0], [2.82, 4.884, 0.0], [-2.82, -1.628, 16.344]], "atoms_ang": ["Al 1.410 0.814 1.167", "Al 2.811 1.623 3.554", "Al 4.230 2.442 5.854", "Al 5.639 3.256 8.147", "Al 7.050 4.070 10.436", "Al 8.432 4.868 12.705", "Al 2.792 3.273 1.304", "Al 4.230 4.081 3.554", "Al 5.639 4.885 5.862", "Al 7.050 5.700 8.147", "Al 8.451 6.518 10.455", "Al 9.870 7.359 12.705", "Al 11.280 8.141 15.176", "Al 4.230 0.782 1.304", "Al 5.649 1.623 3.554", "Al 7.050 2.441 5.862", "Al 8.461 3.256 8.147", "Al 9.870 4.060 10.455", "Al 11.308 4.868 12.705", "Al 12.690 5.699 15.176", "Al 5.668 3.273 1.304", "Al 7.050 4.070 3.573", "Al 8.461 4.885 5.862", "Al 9.870 5.699 8.155", "Al 11.289 6.518 10.455", "Al 12.690 7.327 12.842", "Al 14.100 8.141 15.176", "Te 9.870 5.699 15.176"]}}, "guest_on_a_face_r2SCAN": {"face": "upper", "height_over_the_host's_outermost_atom_ang": 1.4, "neighbours_ang": "1 Al at 2.698, 1 Al at 2.741, 1 Al at 2.777", "bader_charge_e": -1.22, "work_function_eV": {"upper_face": 4.49, "lower_face": 4.06}, "starts_on_the_coarser_mesh": [{"start": "one of the search's", "ended": "as the one given"}, {"start": "one of the search's", "energy_eV": 0.0}], "structure": {"cell_ang": [[5.64, 0.0, 0.0], [2.82, 4.884, 0.0], [0.0, 0.0, 26.3]], "atoms_ang": ["Al 1.403 0.815 6.218", "Al 2.812 1.633 8.536", "Al 4.230 2.442 10.845", "Al 5.640 3.256 13.158", "Al 7.057 4.074 15.487", "Al 8.456 4.877 17.789", "Al 2.812 3.255 6.209", "Al 4.224 4.070 8.534", "Al 5.637 4.886 10.845", "Al 7.050 5.699 13.158", "Al 8.449 6.507 15.459", "Al 9.845 7.321 17.727", "Al 11.081 8.021 20.031", "Al 4.223 0.815 6.213", "Al 5.635 1.631 8.535", "Al 7.049 2.445 10.837", "Al 8.460 3.256 13.158", "Al 9.880 4.073 15.462", "Al 11.238 4.885 17.762", "Al 12.882 5.760 20.056", "Al 5.635 3.254 6.211", "Al 7.045 4.067 8.534", "Al 8.458 4.889 10.843", "Al 9.870 5.699 13.158", "Al 11.284 6.526 15.474", "Al 12.681 7.304 17.809", "Al 13.615 8.838 20.273", "Te 9.202 6.883 21.670"]}}, "clean_slab_r2SCAN": {"work_function_eV": 4.08, "largest_move_from_the_crystal's_sites_ang": 0.04}, "rigid_opening_with_guests_r2SCAN": {"columns": ["opening_ang", "energy_J_per_m2", "traction_GPa"], "rows": ["0 | 0.0 | -1.55", "0.25 | 0.078 | 6.5", "0.45 | 0.229 | 8.2", "0.65 | 0.39 | 7.79", "0.9 | 0.57 | 6.64", "1.4 | 0.844 | 4.36", "2.2 | 1.092 | 2.04", "apart | 1.261 | –"]}, "rigid_opening_clean_r2SCAN": {"columns": ["opening_ang", "energy_J_per_m2", "traction_GPa"], "rows": ["0 | 0.0 | 0.33", "0.25 | 0.172 | 11.3", "0.45 | 0.427 | 13.6", "0.65 | 0.695 | 12.9", "0.9 | 0.986 | 10.3", "1.4 | 1.387 | 5.84", "2.2 | 1.692 | 2.41", "apart | 1.893 | –"]}, "notes_on_the_results": {"doubts": ["The parted crystal is nearly as low as the guests' form in the crystal, or lower. So that form is probably only metastable, and a crack with the guests on its faces, which wasn't searched, may lie lower."]}, "run_times": ["r²SCAN relaxation of the crystal, in VASP (1 atoms): 97 s on 16 vCPUs (AMD EPYC).", "a search of cuts and their faces on the learned potential PET-MAD (7 atoms): 77 s on 16 vCPUs (AMD EPYC).", "r²SCAN relaxation of a slab, in VASP (7 atoms): 46 s on 16 vCPUs (AMD EPYC).", "r²SCAN relaxation of a slab, from a shake, in VASP (7 atoms): 198 s on 16 vCPUs (AMD EPYC).", "a search of faces in a wider cell on the learned potential PET-MAD (28 atoms): 206 s on 16 vCPUs (AMD EPYC).", "r²SCAN relaxation of a slab, in VASP, 3 runs (28 atoms): 111 to 861 s each on 32 vCPUs (AMD EPYC).", "r²SCAN relaxation of a slab, from a shake, in VASP (28 atoms): 769 s on 32 vCPUs (AMD EPYC).", "a search of a guest's sites on the learned potential PET-MAD (28 atoms): 126 s on 16 vCPUs (AMD EPYC).", "r²SCAN single point of the closed cell, in VASP, 3 runs (28 atoms): 97 to 391 s each on 32 vCPUs (AMD EPYC, Intel Xeon).", "r²SCAN single point of a slab, in VASP, 4 runs (28 atoms): 180 to 734 s each on 32 vCPUs (AMD EPYC).", "r²SCAN single point of a partly opened cut, in VASP, 12 runs (28 atoms): 160 to 674 s each on 32 vCPUs (AMD EPYC, Intel Xeon).", "PBEsol relaxation of the crystal, in VASP (1 atoms): 20 s on 16 vCPUs (AMD EPYC).", "PBEsol single point of the closed cell, in VASP, 2 runs (28 atoms): 165 to 194 s each on 32 vCPUs (AMD EPYC).", "PBEsol single point of a slab, in VASP, 4 runs (28 atoms): 73 to 251 s each on 32 vCPUs (AMD EPYC, Intel Xeon).", "PBEsol single point of a partly opened cut, in VASP, 2 runs (28 atoms): 100 to 173 s each on 32 vCPUs (AMD EPYC, Intel Xeon).", "RPBE relaxation of the crystal, in VASP (1 atoms): 23 s on 16 vCPUs (AMD EPYC).", "RPBE single point of the closed cell, in VASP, 2 runs (28 atoms): 101 to 132 s each on 32 vCPUs (AMD EPYC).", "RPBE single point of a slab, in VASP, 4 runs (28 atoms): 60 to 315 s each on 32 vCPUs (AMD EPYC).", "RPBE single point of a partly opened cut, in VASP, 2 runs (28 atoms): 137 to 171 s each on 32 vCPUs (AMD EPYC).", "r²SCAN+rVV10 single point of the closed cell, in VASP, 2 runs (28 atoms): 144 to 319 s each on 32 vCPUs (AMD EPYC, Intel Xeon).", "r²SCAN+rVV10 single point of a slab, in VASP, 4 runs (28 atoms): 183 to 1,020 s each on 32 vCPUs (AMD EPYC, Intel Xeon).", "r²SCAN+rVV10 single point of a partly opened cut, in VASP, 2 runs (28 atoms): 382 to 471 s each on 32 vCPUs (AMD EPYC, Intel Xeon).", "r²SCAN relaxation of the crystal with its guest, in VASP (28 atoms): 356 s on 32 vCPUs (AMD EPYC)."]}